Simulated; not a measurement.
{"material": "amorphous As₃₉Ge₁₃S₄₈", "family": "chalcogenide glasses", "design": {"Ge": 13, "As": 39, "Sb": 0, "Si": 0, "Ga": 0, "chalcogens": {"S": 100}}, "nominal_atomic_percent": {"As": 39, "Ge": 13, "S": 48.0}, "method": "One small cell of this glass, which a learned potential quenched from the melt. r²SCAN-D3 in the DFT code relaxed the atoms without spin, in a cell whose volume the potential had set, and HSE06 was run on the result. A gap lies between a cell's highest filled and lowest empty levels at Γ. The gap without tail states leaves about four orbitals per hundred atoms out of each band. The formation energy is from the elements' crystals, with no correction. The quench is many orders of magnitude faster than any real melt's, and the glass has no hydrogen or pores, so a deposited film may be denser or lighter. This composition may crystallise or unmix when it is really melted. In tests r²SCAN-D3 lowered the potential's resting cells by 20 to 75 meV/atom, so the potential's structures are approximate.", "check_against_measurements": "None of these values has been checked against measurements.", "atoms_in_the_cell": {"As": 32, "Ge": 11, "S": 39}, "shows_crystalline_order": false, "formation_energy_ev_per_atom": -0.113, "r2scan_gap_ev": 1.427, "r2scan_gap_without_tail_states_ev": 2.047, "hse06_gap_ev": 1.91, "hse06_gap_without_tail_states_ev": 2.594, "relaxation": {"converged": true, "steps": 13, "energy_change_ev": -1.932, "largest_force_left_ev_per_angstrom": 0.041}, "structure_from_the_learned_potential": {"cubic_cell_side_angstrom": 13.149, "positions_angstrom": {"As": [[2.635, 9.591, 2.349], [3.309, 2.915, 9.296], [9.881, 11.498, 8.931], [5.889, 8.971, 9.111], [3.941, 2.655, 11.703], [7.363, 9.124, 5.736], [9.046, 1.175, 13.133], [0.211, 0.785, 3.736], [4.275, 3.53, 6.956], [1.603, 2.176, 12.407], [1.256, 9.954, 0.27], [3.94, 7.9, 5.094], [0.581, 4.364, 11.875], [12.396, 13.098, 7.062], [1.261, 7.525, 2.568], [6.264, 0.866, 5.227], [8.837, 4.289, 1.534], [9.569, 6.332, 4.904], [6.03, 10.569, 7.173], [10.18, 10.821, 3.817], [10.25, 1.157, 10.987], [6.548, 4.078, 4.225], [4.671, 10.025, 12.505], [2.678, 1.933, 5.815], [7.478, 3.081, 12.865], [6.103, 6.997, 5.977], [3.737, 10.102, 6.27], [3.897, 12.205, 0.433], [4.699, 8.601, 1.412], [4.176, 1.395, 3.902], [12.131, 11.28, 10.133], [12.025, 11.469, 2.201]], "Ge": [[7.27, 12.732, 12.654], [1.991, 7.61, 8.177], [1.354, 4.527, 9.435], [12.602, 7.572, 10.627], [8.916, 8.548, 7.516], [10.136, 4.948, 11.633], [4.203, 0.247, 11.455], [12.064, 4.952, 3.867], [7.869, 10.408, 1.876], [1.315, 4.231, 2.264], [2.152, 0.854, 8.816]], "S": [[5.907, 9.868, 2.828], [11.661, 7.073, 4.413], [5.808, 13.148, 1.193], [2.74, 6.34, 9.834], [8.563, 12.206, 3.011], [2.466, 6.638, 6.212], [2.699, 9.109, 11.901], [2.547, 12.418, 10.304], [11.829, 0.565, 2.071], [10.562, 10.033, 7.326], [11.655, 3.24, 11.684], [2.204, 2.358, 1.431], [4.488, 3.563, 3.405], [5.686, 6.91, 8.164], [11.718, 12.801, 11.773], [10.248, 0.199, 7.735], [7.546, 2.101, 3.799], [0.948, 4.236, 4.479], [9.593, 6.447, 7.157], [7.049, 5.359, 2.407], [6.269, 12.973, 10.658], [8.235, 3.962, 10.94], [9.574, 6.058, 0.346], [2.854, 9.675, 8.297], [3.008, 0.019, 6.93], [8.096, 8.783, 9.586], [6.127, 2.264, 7.038], [9.483, 9.042, 2.543], [10.696, 6.338, 10.054], [0.011, 1.44, 8.625], [2.598, 5.951, 1.607], [12.32, 4.493, 1.697], [10.225, 4.142, 4.817], [11.409, 9.532, 11.28], [11.898, 1.339, 5.365], [8.039, 10.633, 12.802], [0.019, 8.104, 0.769], [0.395, 11.671, 3.886], [12.964, 7.887, 8.328]]}}, "structure_relaxed_by_dft": {"cubic_cell_side_angstrom": 13.149, "positions_angstrom": {"As": [[3.043, 9.694, 2.344], [2.88, 2.936, 9.016], [9.702, 11.287, 9.064], [5.858, 8.469, 9.352], [3.758, 2.852, 11.283], [7.343, 8.864, 5.958], [9.004, 1.32, 13.149], [0.269, 0.686, 3.805], [4.524, 3.189, 7.122], [1.489, 2.216, 12.147], [1.491, 10.269, 0.443], [3.88, 7.837, 5.272], [0.301, 4.28, 11.512], [12.061, 12.819, 7.03], [1.624, 7.675, 2.577], [6.35, 0.667, 5.279], [8.618, 4.2, 1.624], [9.84, 6.539, 4.984], [6.123, 10.178, 7.579], [10.412, 10.993, 3.69], [10.229, 1.423, 11.012], [6.264, 3.926, 4.322], [4.659, 10.286, 12.27], [2.75, 2.102, 5.718], [7.312, 3.136, 12.851], [6.015, 6.816, 6.053], [3.907, 10.022, 6.501], [3.911, 12.438, 0.255], [4.948, 8.783, 1.103], [4.193, 1.184, 3.963], [11.934, 11.295, 10.209], [12.107, 11.647, 1.946]], "Ge": [[7.309, 12.819, 12.567], [1.957, 7.584, 8.396], [0.859, 4.619, 9.004], [12.846, 7.736, 10.989], [8.888, 8.2, 7.724], [9.977, 5.07, 11.768], [4.2, 0.424, 11.261], [12.322, 5.364, 3.698], [8.074, 10.468, 1.798], [1.418, 4.559, 1.881], [1.944, 0.729, 8.592]], "S": [[6.141, 9.87, 2.7], [11.976, 7.356, 4.592], [5.85, 0.027, 1.085], [2.483, 6.077, 9.963], [8.685, 12.277, 2.936], [2.326, 6.681, 6.364], [2.671, 9.271, 11.933], [2.607, 12.44, 10.142], [12.112, 0.784, 1.971], [10.473, 9.77, 7.591], [11.438, 3.213, 12.162], [2.005, 2.534, 1.184], [4.723, 3.064, 2.901], [5.543, 6.537, 8.208], [11.29, 12.801, 11.873], [9.938, 13.119, 7.743], [7.702, 2.16, 4.314], [1.131, 4.373, 4.1], [9.82, 6.239, 7.22], [7.099, 5.412, 2.826], [6.324, 13.118, 10.578], [8.077, 4.179, 11.024], [9.425, 6.017, 0.57], [2.892, 9.62, 8.451], [2.594, 0.007, 6.586], [8.058, 8.247, 9.792], [5.892, 1.427, 7.365], [9.741, 9.163, 2.449], [10.981, 6.233, 10.275], [12.916, 1.216, 8.525], [2.811, 6.18, 1.311], [12.477, 5.23, 1.467], [10.518, 4.399, 4.554], [11.436, 9.61, 11.54], [11.558, 0.814, 5.161], [7.989, 10.676, 12.718], [0.127, 8.604, 1.139], [0.603, 11.596, 3.555], [12.99, 8.078, 8.646]]}}, "run_times": ["a learned potential's quench at 0.5 K/ps in LAMMPS, 4 melts to a run, 4 runs (400 atoms): 6,453 to 6,578 s each on 4 vCPUs (AMD EPYC).", "a learned potential's quench of 6 small cells in LAMMPS (82 atoms): 279 s on 4 vCPUs (AMD EPYC).", "r²SCAN-D3 relaxation, 6 runs (77 to 83 atoms): 130 to 197 s each on 16 vCPUs (AMD EPYC, Intel Xeon).", "r²SCAN-D3 single point, 6 runs (77 to 83 atoms): 6 to 21 s each on 16 vCPUs (AMD EPYC, Intel Xeon).", "HSE06 single point, 6 runs (77 to 83 atoms): 21 to 73 s each on 16 vCPUs (AMD EPYC, Intel Xeon)."]}